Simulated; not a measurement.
{"material": "P6₃/mmc Mg(10-11) on C2/c Y₂SiO₅(10-1)", "family": "metals on semiconductors and insulators", "design": {"substrate": "Y2SiO5", "film": "Mg", "fit": 1}, "method": "One abrupt interface between two stoichiometric slabs in vacuum, at 0 K, with the film strained to the substrate. Indices are on the axes of each space group's standard setting. Each crystal was relaxed beforehand in r²SCAN+rVV10 in VASP. The learned potential PET-MAD ranked its faces and endings, and with D3 chose the arrangement, and but for magnetic metals and some other magnets set the film's thinning and inner displacements and each slab's far face, which DFT holds as they are. r²SCAN+rVV10 in our DFT code (PAW, 480 eV, dipole correction) relaxed up to 6 Å on each side of the interface, and the same atoms of each slab alone, for up to three pairs of endings. The values are those of the pair with the highest work of separation less the cost of its two cuts, which is the potential's less what the bare slabs gain in DFT. Band edges are those of the unstrained bulk crystals in HSE06, plus any spin–orbit shift from r²SCAN in VASP, lined up by the atoms' potentials in each slab's middle, and followed to the interface along any field there.", "check_against_measurements": {"summary": "The barriers were compared with published measurements on 249 pairs, whatever face was measured and with a pair's two barriers related by its measured gap, and were 0.45 eV off for electrons and 0.53 for holes (root mean square), with the largest misses on wide gaps. Their differences between two substrates under one metal beat predicting none, though for electrons only narrowly without the gaps of over 5 eV, but those between two metals on one substrate didn't: they were 0.44 eV off against 0.38, though 70% of those measured at 0.2 eV or more had the right sign. The works were compared with those of 62 pairs, mostly from liquid drops on ceramics or glass and then raised by 28% (the median by which the solid metals' calculated surface energies exceed their liquids' measured surface tensions), and were 0.76 J/m² too high on average, most of all on nitrides, SiC and diamond, and their differences were worse than predicting none (1.04 against 0.54 J/m²). The dipole is unchecked. Where two metals' barriers were calculated to differ by 0.65 eV or more, the measured difference was typically a third of that, so a ranking of metals is the calculation's, and may not hold in real contacts. The 25 electron barriers that were calculated at 0.6 eV or less, with 1.5 eV or more for holes, were 0.5 eV too low on average. About a fifth of the library was added after this comparison: most of its magnets, ordered alloys and semimetals, every crystal of over 24 atoms, and those with Pr, Nd or a noble gas. Eleven electron barriers with those metals, seven of them Cr's, were then 0.77 eV off, or 0.43 without Cr on BN, which was 2.2 eV too low. Three more were stopped unfinished.", "properties": {"electron barrier": {"bar": "missed, with an error in a change of substrate of 0.63 eV, against a bar of 0.40 and 1.31 for predicting no change", "least_change_taken_as_resolved": "0.65 eV"}, "hole barrier": {"bar": "missed, with an error in a change of substrate of 0.80 eV, against a bar of 0.40 and 1.71 for predicting no change", "least_change_taken_as_resolved": "0.8 eV"}}, "failed": {"a barrier's change between two metals on one substrate": "an error of 0.44 eV, against a bar of 0.40 and 0.38 for predicting no change", "work of separation": "an error in a change of 1.04 J/m², against a bar of 0.45 and 0.54 for predicting no change"}}, "known_limit": "Against measurements of liquid metals on crystals with a gap, this method's works of separation did worse than predicting no change. They are those of ideal, clean faces, and can be many times the measured ones, above all on diamond, SiC and nitrides. Our DFT code often warns that a k-mesh, which is shifted off Γ, lacks the crystal's symmetry. For 107 bulk crystals with that warning, the HSE06 gaps were within 0.1 eV of VASP's. Its effect on the slabs is untested.", "warnings": ["Only those faces of Y₂SiO₅ that have small cells were tried, so it may have one of lower energy.", "Nothing tests how far the two crystals would react in time, or whether this interface could be grown. Other faces, endings or oxygen contents can give very different values."], "caution": "Some of these results are doubtful; see the notes after them.", "substrate": {"formula": "Y2SiO5", "space_group": "C2/c", "lattice_lengths_A": [14.412, 6.704, 10.377], "face": "(10-1)", "cells_in_the_ending": 1, "outer_planes_before_relaxing": "O₄, Y₂ at 0.4 Å, Si₂O₂ at 1.0 Å, Y₂O₂ at 1.7 Å", "on_the_relaxed_bare_face": "each element's outermost atom lies at a depth of 0.0 Å for O, 0.7 Å for Y and 0.8 Å for Si", "hse06_gap_eV": 6.56, "r2scan_rvv10_gap_without_spin_orbit_coupling_eV": 5.42, "spin_orbit_coupling_included": true, "bare_ionisation_energy_eV": 8.19, "bare_electron_affinity_eV": 1.63}, "film": {"formula": "Mg", "space_group": "P6_3/mmc", "lattice_lengths_A": [3.142, 3.142, 5.236], "face": "(10-11)", "cells_in_the_ending": 1, "outer_planes_before_relaxing": "Mg, Mg at 0.4 Å, Mg at 2.4 Å, Mg at 2.8 Å", "note": "The lattice lengths are the unstrained crystal's, and the bare levels the strained film's.", "bare_work_function_eV": 3.86}, "fit": "9 cells of Mg(10-11) on 2 of Y₂SiO₅(10-1), with [5-72-3] along [101], in 167.4 Å² and 346 atoms; the film is strained by +0.4% and +0.0% in the plane and −0.1% along its normal", "values": {"electron_barrier_eV": 1.27, "hole_barrier_eV": 5.29, "work_of_separation_J_per_m2": 0.82, "shortest_distance_across_A": 2.01, "interface_dipole_eV": 0.96}, "standard_errors": {}, "definitions": {"electron_barrier_eV": "The substrate's conduction edge less the Fermi level.", "hole_barrier_eV": "The Fermi level less the substrate's valence edge.", "work_of_separation_J_per_m2": "The energy to part the interface into two relaxed slabs, with the film still strained.", "shortest_distance_across_A": "The shortest distance between an atom of the substrate and one of the film.", "interface_dipole_eV": "How far joining raises the film's levels against the substrate's, from where a common vacuum level puts them."}, "search": ["the learned potential PET-MAD, with D3's dispersion, relaxed 32 placings of 2 pairs of endings, and has a work of separation of 0.99 J/m² for this one", "Y₂SiO₅ ends, before relaxing and in one cell of its face, in O₄, Y₂ at 0.4 Å, Si₂O₂ at 1.0 Å, Y₂O₂ at 1.7 Å", "Mg ends, before relaxing and in one cell of its face, in Mg, Mg at 0.4 Å, Mg at 2.4 Å, Mg at 2.8 Å"], "other_endings": ["in the same DFT with Y₂SiO₅ ending in O₂, Y₂O₂ at 0.4 Å, Si₂O₂ at 1.2 Å, Y₂O₂ at 1.8 Å, which ranks 0.10 J/m² behind: electron barrier 1.62 eV, hole barrier 4.94 eV, dipole +1.63 eV and work of separation 0.85 J/m², with a bare ionisation energy of 7.17 eV for Y₂SiO₅ and Mg–O nearest across (its joined cell's furthest atom, of Mg, moved 1.36 Å; less sure, for a rearranged joined cell)"], "bonding": "shortest distance across 2.01 Å (Mg–O, the film's atom first); contacts within 1.17 times their covalent radii and 0.7 Å of both atoms' shortest: Mg–O 7.2 per nm² at 2.01–2.24 Å, Mg–Y 5.4 per nm² at 3.28–3.79 Å", "structure": {"cell_A": [[0.0, 12.488, 0.0], [-13.408, 0.0, 0.0], [0.0, 0.0, 44.8]], "symbols": "O O O O Y Y O O Si Si Y Y O O O O O O O O Y Y Si Si O O Y Y O O O O O O O O Y Y O O Si Si Y Y O O O O O O O O Y Y Si Si O O Y Y O O O O O O O O Y Y O O Si Si Y Y O O O O O O O O Y Y Si Si O O Y Y O O O O O O O O Y Y O O Si Si Y Y O O O O O O O O Y Y Si Si O O Y Y O O O O O O O O Y Y O O Si Si Y Y O O O O O O O O Y Y Si Si O O Y Y O O O O O O O O Y Y O O Si Si Y Y O O O O O O O O Y Y Si Si O O Y Y O O O O O O O O Y Y O O Si Si Y Y O O O O O O O O Y Y Si Si O O Y Y O O O O O O O O Y Y O O Si Si Y Y O O O O O O O O Y Y Si Si O O Y Y O O O O Mg Mg Mg Mg Mg Mg Mg Mg Mg Mg Mg Mg Mg Mg Mg Mg Mg Mg Mg Mg Mg Mg Mg Mg Mg Mg Mg Mg Mg Mg Mg Mg Mg Mg Mg Mg Mg Mg Mg Mg Mg Mg Mg Mg Mg Mg Mg Mg Mg Mg Mg Mg Mg Mg Mg Mg Mg Mg Mg Mg Mg Mg Mg Mg Mg Mg Mg Mg Mg Mg Mg Mg Mg Mg Mg Mg Mg Mg Mg Mg Mg Mg Mg Mg Mg Mg Mg Mg Mg Mg", "substrate_atoms": 256, "positions_from_the_learned_potential_A": [[-5.12, 6.9, 6.92], [-4.92, 0.65, 6.91], [-13.01, 9.42, 6.75], [-3.72, 3.18, 6.78], [-4.99, 4.81, 7.48], [-5.05, 11.05, 7.47], [-2.97, 10.59, 7.71], [-0.38, 4.35, 7.71], [-5.94, 8.1, 7.61], [-4.11, 1.86, 7.63], [-0.74, 2.32, 8.42], [-2.62, 8.55, 8.42], [-4.88, 8.75, 8.74], [-5.18, 2.51, 8.74], [-2.79, 1.32, 8.46], [-0.56, 7.56, 8.44], [-0.38, 0.09, 9.11], [-2.97, 6.33, 9.11], [-5.32, 5.3, 9.69], [-4.73, 11.54, 9.68], [-2.47, 11.78, 9.52], [-0.87, 5.54, 9.51], [-3.95, 5.92, 10.35], [-6.1, 12.17, 10.34], [-0.74, 3.35, 10.3], [-2.62, 9.59, 10.3], [-5.0, 9.34, 10.88], [-5.06, 3.1, 10.88], [-3.33, 4.61, 11.08], [-0.02, 10.86, 11.07], [-4.26, 7.16, 11.31], [-5.79, 0.92, 11.31], [-2.39, 12.09, 11.83], [-0.96, 5.85, 11.83], [-3.36, 2.12, 12.12], [-6.7, 8.36, 12.12], [-1.71, 9.9, 12.31], [-1.64, 3.65, 12.31], [-6.06, 3.32, 12.79], [-4.0, 9.57, 12.79], [-2.74, 0.81, 12.86], [-0.61, 7.05, 12.86], [-4.2, 7.41, 13.53], [-5.86, 1.17, 13.53], [-1.41, 1.43, 13.61], [-1.94, 7.67, 13.61], [-6.27, 6.56, 14.01], [-3.79, 0.32, 14.01], [-3.79, 5.28, 14.21], [-6.27, 11.52, 14.21], [-1.94, 10.41, 14.61], [-1.41, 4.16, 14.61], [-5.86, 4.43, 14.68], [-4.2, 10.67, 14.68], [-0.61, 11.03, 15.35], [-2.74, 4.79, 15.35], [-4.0, 8.52, 15.43], [-6.06, 2.27, 15.43], [-1.64, 1.94, 15.91], [-1.71, 8.19, 15.91], [-6.7, 9.72, 16.1], [-3.36, 3.47, 16.1], [-0.98, 12.25, 16.35], [-2.37, 6.0, 16.35], [-5.72, 4.72, 16.93], [-4.33, 10.96, 16.93], [-0.01, 7.25, 17.19], [-3.34, 1.0, 17.19], [-5.06, 2.53, 17.38], [-4.99, 8.78, 17.38], [-2.7, 8.45, 17.86], [-0.65, 2.2, 17.86], [-6.09, 5.93, 17.93], [-3.96, 12.18, 17.93], [-0.85, 0.05, 18.6], [-2.5, 6.29, 18.6], [-4.77, 6.56, 18.67], [-5.29, 0.31, 18.67], [-2.91, 11.69, 19.07], [-0.44, 5.44, 19.07], [-0.44, 10.4, 19.27], [-2.91, 4.16, 19.27], [-5.29, 3.05, 19.68], [-4.77, 9.29, 19.68], [-2.5, 9.55, 19.75], [-0.85, 3.31, 19.75], [-3.96, 3.67, 20.42], [-6.09, 9.91, 20.42], [-0.65, 1.16, 20.49], [-2.7, 7.4, 20.49], [-4.99, 7.07, 20.97], [-5.06, 0.82, 20.97], [-3.33, 2.34, 21.15], [-0.02, 8.6, 21.17], [-4.32, 4.88, 21.45], [-5.73, 11.1, 21.46], [-2.49, 9.76, 22.02], [-0.91, 3.53, 22.02], [-3.43, 12.32, 22.32], [-6.6, 6.08, 22.38], [-1.72, 7.61, 22.39], [-1.64, 1.36, 22.39], [-6.01, 1.09, 23.04], [-4.05, 7.42, 23.04], [-2.71, 11.02, 22.97], [-0.66, 4.78, 22.97], [-4.33, 5.27, 23.72], [-5.75, 11.42, 23.71], [-1.29, 11.61, 23.53], [-2.05, 5.45, 23.5], [-6.5, 4.42, 24.39], [-3.54, 10.66, 24.36], [-3.95, 3.13, 24.21], [-6.08, 9.38, 24.79], [-1.7, 8.1, 24.68], [-1.73, 1.65, 24.73], [-5.94, 2.13, 25.0], [-3.99, 8.44, 25.02], [-0.34, 8.71, 25.37], [-2.93, 2.59, 25.36], [-3.66, 6.31, 25.67], [-6.37, 12.41, 25.6], [-1.75, 11.97, 25.76], [-1.41, 5.84, 25.69], [-7.1, 7.6, 26.55], [-3.93, 1.64, 26.24], [-0.75, 9.82, 26.51], [-2.2, 3.8, 26.15], [-11.82, 6.9, 6.92], [-11.62, 0.65, 6.91], [-6.31, 9.42, 6.75], [-10.42, 3.18, 6.78], [-11.7, 4.81, 7.48], [-11.75, 11.05, 7.47], [-9.67, 10.59, 7.71], [-7.08, 4.35, 7.71], [-12.64, 8.1, 7.61], [-10.82, 1.86, 7.63], [-7.44, 2.32, 8.42], [-9.32, 8.55, 8.42], [-11.58, 8.75, 8.74], [-11.89, 2.51, 8.74], [-9.5, 1.32, 8.46], [-7.26, 7.56, 8.44], [-7.08, 0.09, 9.11], [-9.68, 6.33, 9.11], [-12.02, 5.3, 9.69], [-11.44, 11.54, 9.68], [-9.17, 11.78, 9.52], [-7.58, 5.54, 9.51], [-10.66, 5.92, 10.35], [-12.8, 12.17, 10.34], [-7.44, 3.35, 10.3], [-9.32, 9.59, 10.3], [-11.7, 9.34, 10.88], [-11.76, 3.1, 10.88], [-10.04, 4.61, 11.08], [-6.73, 10.86, 11.07], [-10.97, 7.16, 11.31], [-12.49, 0.92, 11.31], [-9.09, 12.09, 11.83], [-7.66, 5.85, 11.83], [-10.06, 2.12, 12.12], [-13.4, 8.36, 12.12], [-8.41, 9.9, 12.31], [-8.35, 3.65, 12.31], [-12.76, 3.32, 12.79], [-10.7, 9.57, 12.79], [-9.44, 0.81, 12.86], [-7.32, 7.05, 12.86], [-10.9, 7.41, 13.53], [-12.56, 1.17, 13.53], [-8.12, 1.43, 13.61], [-8.64, 7.67, 13.61], [-12.97, 6.56, 14.01], [-10.49, 0.32, 14.01], [-10.49, 5.28, 14.21], [-12.97, 11.52, 14.21], [-8.64, 10.41, 14.61], [-8.12, 4.16, 14.61], [-12.56, 4.43, 14.68], [-10.9, 10.67, 14.68], [-7.32, 11.03, 15.35], [-9.44, 4.79, 15.35], [-10.7, 8.52, 15.43], [-12.76, 2.27, 15.43], [-8.35, 1.94, 15.91], [-8.41, 8.19, 15.91], [-13.4, 9.72, 16.1], [-10.06, 3.47, 16.1], [-7.69, 12.25, 16.35], [-9.07, 6.0, 16.35], [-12.43, 4.72, 16.93], [-11.04, 10.96, 16.93], [-6.71, 7.25, 17.19], [-10.05, 1.0, 17.19], [-11.77, 2.53, 17.38], [-11.7, 8.78, 17.38], [-9.41, 8.45, 17.86], [-7.35, 2.2, 17.86], [-12.8, 5.93, 17.93], [-10.67, 12.18, 17.93], [-7.55, 0.05, 18.6], [-9.21, 6.29, 18.6], [-11.47, 6.56, 18.67], [-11.99, 0.31, 18.67], [-9.62, 11.69, 19.07], [-7.14, 5.44, 19.07], [-7.14, 10.4, 19.27], [-9.62, 4.16, 19.27], [-11.99, 3.05, 19.68], [-11.47, 9.29, 19.68], [-9.21, 9.55, 19.75], [-7.55, 3.31, 19.75], [-10.67, 3.67, 20.42], [-12.8, 9.91, 20.42], [-7.35, 1.16, 20.49], [-9.41, 7.4, 20.49], [-11.7, 7.07, 20.97], [-11.77, 0.82, 20.97], [-10.03, 2.36, 21.17], [-6.72, 8.6, 21.18], [-11.04, 4.86, 21.46], [-12.43, 11.13, 21.43], [-9.2, 9.77, 22.02], [-7.54, 3.53, 22.03], [-10.12, 12.35, 22.28], [-13.3, 6.08, 22.36], [-8.41, 7.58, 22.36], [-8.32, 1.37, 22.39], [-12.75, 1.16, 23.04], [-10.73, 7.34, 22.96], [-9.41, 11.05, 22.94], [-7.34, 4.77, 23.01], [-11.08, 5.23, 23.71], [-12.42, 11.51, 23.67], [-8.01, 11.66, 23.51], [-8.77, 5.39, 23.52], [-13.24, 4.39, 24.35], [-10.29, 10.74, 24.3], [-10.76, 3.11, 24.43], [-12.76, 9.39, 24.28], [-8.46, 8.2, 24.54], [-8.31, 1.89, 24.65], [-12.75, 2.1, 25.06], [-10.73, 8.49, 24.79], [-7.41, 8.89, 25.61], [-9.59, 2.59, 25.44], [-10.4, 6.39, 25.62], [-13.08, 12.43, 25.61], [-8.59, 12.19, 25.7], [-8.26, 5.87, 25.71], [-12.95, 7.38, 25.89], [-10.26, 1.28, 26.17], [-8.19, 10.09, 26.39], [-9.05, 3.84, 26.31], [-1.88, 10.62, 38.05], [-12.47, 12.11, 37.7], [-1.45, 0.14, 35.67], [-3.13, 9.95, 35.25], [-12.96, 11.86, 33.25], [-2.72, 11.95, 32.84], [-12.48, 1.38, 30.92], [-0.73, 11.13, 30.45], [-3.09, 11.69, 28.75], [-0.32, 0.87, 28.35], [-9.33, 12.01, 38.05], [-6.51, 1.01, 37.7], [-8.9, 1.53, 35.67], [-10.58, 11.34, 35.25], [-7.0, 0.76, 33.25], [-10.17, 0.85, 32.84], [-6.55, 2.77, 30.98], [-8.38, 12.32, 30.29], [-10.58, 0.81, 28.15], [-7.44, 1.77, 28.39], [-3.37, 0.91, 38.05], [-0.55, 2.4, 37.7], [-2.94, 2.92, 35.67], [-4.62, 0.24, 35.25], [-1.04, 2.14, 33.25], [-4.21, 2.24, 32.84], [-0.63, 4.09, 30.96], [-2.33, 1.53, 30.5], [-4.4, 1.95, 28.2], [-1.73, 3.53, 28.05], [-10.82, 2.29, 38.05], [-8.0, 3.79, 37.7], [-10.39, 4.31, 35.67], [-12.07, 1.62, 35.25], [-8.49, 3.53, 33.25], [-11.66, 3.63, 32.84], [-8.08, 5.5, 30.87], [-9.71, 2.7, 30.52], [-12.23, 3.55, 28.47], [-9.23, 4.34, 28.23], [-4.86, 3.68, 38.05], [-2.04, 5.18, 37.7], [-4.43, 5.69, 35.67], [-6.11, 3.01, 35.25], [-2.53, 4.92, 33.25], [-5.7, 5.02, 32.84], [-2.22, 7.02, 30.95], [-3.71, 4.3, 30.32], [-6.17, 4.53, 28.53], [-3.78, 6.37, 27.71], [-12.31, 5.07, 38.05], [-9.49, 6.56, 37.7], [-11.88, 7.08, 35.67], [-0.15, 4.4, 35.25], [-9.98, 6.31, 33.25], [-13.15, 6.4, 32.84], [-9.56, 8.31, 30.68], [-11.2, 5.65, 30.36], [-0.59, 6.11, 28.84], [-11.5, 6.69, 27.29], [-6.35, 6.46, 38.05], [-3.53, 7.95, 37.7], [-5.92, 8.47, 35.67], [-7.6, 5.79, 35.25], [-4.02, 7.69, 33.25], [-7.19, 7.79, 32.84], [-3.59, 9.73, 30.99], [-5.25, 6.99, 30.46], [-7.48, 7.33, 28.49], [-4.71, 9.18, 28.32], [-0.4, 7.84, 38.05], [-10.98, 9.34, 37.7], [-13.37, 9.86, 35.67], [-1.64, 7.18, 35.25], [-11.47, 9.08, 33.25], [-1.23, 9.18, 32.84], [-11.1, 11.08, 30.67], [-12.68, 8.42, 30.24], [-1.77, 8.96, 28.19], [-12.49, 10.54, 27.68], [-7.84, 9.23, 38.05], [-5.02, 10.73, 37.7], [-7.41, 11.24, 35.67], [-9.09, 8.56, 35.25], [-5.51, 10.47, 33.25], [-8.68, 10.57, 32.84], [-5.25, 0.01, 30.66], [-6.82, 9.73, 30.36], [-9.44, 9.98, 28.06], [-5.86, 11.81, 27.45]], "relaxed_positions_A": [[-5.12, 6.9, 6.92], [-4.92, 0.65, 6.91], [-13.01, 9.42, 6.75], [-3.72, 3.18, 6.78], [-4.99, 4.81, 7.48], [-5.05, 11.05, 7.47], [-2.97, 10.59, 7.71], [-0.38, 4.35, 7.71], [-5.94, 8.1, 7.61], [-4.11, 1.86, 7.63], [-0.74, 2.32, 8.42], [-2.62, 8.55, 8.42], [-4.88, 8.75, 8.74], [-5.18, 2.51, 8.74], [-2.79, 1.32, 8.46], [-0.56, 7.56, 8.44], [-0.38, 0.09, 9.11], [-2.97, 6.33, 9.11], [-5.32, 5.3, 9.69], [-4.73, 11.54, 9.68], [-2.47, 11.78, 9.52], [-0.87, 5.54, 9.51], [-3.95, 5.92, 10.35], [-6.1, 12.17, 10.34], [-0.74, 3.35, 10.3], [-2.62, 9.59, 10.3], [-5.0, 9.34, 10.88], [-5.06, 3.1, 10.88], [-3.33, 4.61, 11.08], [-0.02, 10.86, 11.07], [-4.26, 7.16, 11.31], [-5.79, 0.92, 11.31], [-2.39, 12.09, 11.83], [-0.96, 5.85, 11.83], [-3.36, 2.12, 12.12], [-6.7, 8.36, 12.12], [-1.71, 9.9, 12.31], [-1.64, 3.65, 12.31], [-6.06, 3.32, 12.79], [-4.0, 9.57, 12.79], [-2.74, 0.81, 12.86], [-0.61, 7.05, 12.86], [-4.2, 7.41, 13.53], [-5.86, 1.17, 13.53], [-1.41, 1.43, 13.61], [-1.94, 7.67, 13.61], [-6.27, 6.56, 14.01], [-3.79, 0.32, 14.01], [-3.79, 5.28, 14.21], [-6.27, 11.52, 14.21], [-1.94, 10.41, 14.61], [-1.41, 4.16, 14.61], [-5.86, 4.43, 14.68], [-4.2, 10.67, 14.68], [-0.61, 11.03, 15.35], [-2.74, 4.79, 15.35], [-4.0, 8.52, 15.43], [-6.06, 2.27, 15.43], [-1.64, 1.94, 15.91], [-1.71, 8.19, 15.91], [-6.7, 9.72, 16.1], [-3.36, 3.47, 16.1], [-0.98, 12.25, 16.35], [-2.37, 6.0, 16.35], [-5.72, 4.72, 16.93], [-4.33, 10.96, 16.93], [-0.01, 7.25, 17.19], [-3.34, 1.0, 17.19], [-5.06, 2.53, 17.38], [-4.99, 8.78, 17.38], [-2.7, 8.45, 17.86], [-0.65, 2.2, 17.86], [-6.09, 5.93, 17.93], [-3.96, 12.18, 17.93], [-0.85, 0.05, 18.6], [-2.5, 6.29, 18.6], [-4.77, 6.56, 18.67], [-5.29, 0.31, 18.67], [-2.91, 11.69, 19.07], [-0.44, 5.44, 19.07], [-0.44, 10.4, 19.27], [-2.91, 4.16, 19.27], [-5.29, 3.05, 19.68], [-4.77, 9.29, 19.68], [-2.5, 9.55, 19.75], [-0.85, 3.31, 19.75], [-3.96, 3.67, 20.42], [-6.09, 9.91, 20.42], [-0.65, 1.16, 20.49], [-2.7, 7.4, 20.49], [-4.99, 7.07, 20.97], [-5.06, 0.82, 20.97], [-3.33, 2.33, 21.12], [-0.03, 8.6, 21.15], [-4.32, 4.89, 21.43], [-5.73, 11.12, 21.43], [-2.49, 9.77, 21.98], [-0.93, 3.55, 21.99], [-3.41, 12.33, 22.28], [-6.62, 6.09, 22.32], [-1.73, 7.63, 22.41], [-1.64, 1.37, 22.42], [-6.01, 1.1, 23.02], [-4.05, 7.42, 23.01], [-2.7, 11.03, 22.95], [-0.66, 4.79, 22.94], [-4.31, 5.27, 23.74], [-5.75, 11.43, 23.73], [-1.29, 11.63, 23.49], [-2.04, 5.48, 23.49], [-6.46, 4.42, 24.33], [-3.56, 10.65, 24.3], [-3.9, 3.13, 24.17], [-6.1, 9.38, 24.7], [-1.73, 8.15, 24.67], [-1.73, 1.64, 24.73], [-5.92, 2.14, 25.0], [-4.02, 8.44, 25.02], [-0.35, 8.73, 25.36], [-2.92, 2.6, 25.36], [-3.66, 6.31, 25.64], [-6.35, 12.42, 25.6], [-1.66, 11.95, 25.78], [-1.4, 5.85, 25.69], [-7.04, 7.61, 26.5], [-3.96, 1.72, 26.25], [-0.73, 9.83, 26.51], [-2.17, 3.8, 26.14], [-11.82, 6.9, 6.92], [-11.62, 0.65, 6.91], [-6.31, 9.42, 6.75], [-10.42, 3.18, 6.78], [-11.7, 4.81, 7.48], [-11.75, 11.05, 7.47], [-9.67, 10.59, 7.71], [-7.08, 4.35, 7.71], [-12.64, 8.1, 7.61], [-10.82, 1.86, 7.63], [-7.44, 2.32, 8.42], [-9.32, 8.55, 8.42], [-11.58, 8.75, 8.74], [-11.89, 2.51, 8.74], [-9.5, 1.32, 8.46], [-7.26, 7.56, 8.44], [-7.08, 0.09, 9.11], [-9.68, 6.33, 9.11], [-12.02, 5.3, 9.69], [-11.44, 11.54, 9.68], [-9.17, 11.78, 9.52], [-7.58, 5.54, 9.51], [-10.66, 5.92, 10.35], [-12.8, 12.17, 10.34], [-7.44, 3.35, 10.3], [-9.32, 9.59, 10.3], [-11.7, 9.34, 10.88], [-11.76, 3.1, 10.88], [-10.04, 4.61, 11.08], [-6.73, 10.86, 11.07], [-10.97, 7.16, 11.31], [-12.49, 0.92, 11.31], [-9.09, 12.09, 11.83], [-7.66, 5.85, 11.83], [-10.06, 2.12, 12.12], [-13.4, 8.36, 12.12], [-8.41, 9.9, 12.31], [-8.35, 3.65, 12.31], [-12.76, 3.32, 12.79], [-10.7, 9.57, 12.79], [-9.44, 0.81, 12.86], [-7.32, 7.05, 12.86], [-10.9, 7.41, 13.53], [-12.56, 1.17, 13.53], [-8.12, 1.43, 13.61], [-8.64, 7.67, 13.61], [-12.97, 6.56, 14.01], [-10.49, 0.32, 14.01], [-10.49, 5.28, 14.21], [-12.97, 11.52, 14.21], [-8.64, 10.41, 14.61], [-8.12, 4.16, 14.61], [-12.56, 4.43, 14.68], [-10.9, 10.67, 14.68], [-7.32, 11.03, 15.35], [-9.44, 4.79, 15.35], [-10.7, 8.52, 15.43], [-12.76, 2.27, 15.43], [-8.35, 1.94, 15.91], [-8.41, 8.19, 15.91], [-13.4, 9.72, 16.1], [-10.06, 3.47, 16.1], [-7.69, 12.25, 16.35], [-9.07, 6.0, 16.35], [-12.43, 4.72, 16.93], [-11.04, 10.96, 16.93], [-6.71, 7.25, 17.19], [-10.05, 1.0, 17.19], [-11.77, 2.53, 17.38], [-11.7, 8.78, 17.38], [-9.41, 8.45, 17.86], [-7.35, 2.2, 17.86], [-12.8, 5.93, 17.93], [-10.67, 12.18, 17.93], [-7.55, 0.05, 18.6], [-9.21, 6.29, 18.6], [-11.47, 6.56, 18.67], [-11.99, 0.31, 18.67], [-9.62, 11.69, 19.07], [-7.14, 5.44, 19.07], [-7.14, 10.4, 19.27], [-9.62, 4.16, 19.27], [-11.99, 3.05, 19.68], [-11.47, 9.29, 19.68], [-9.21, 9.55, 19.75], [-7.55, 3.31, 19.75], [-10.67, 3.67, 20.42], [-12.8, 9.91, 20.42], [-7.35, 1.16, 20.49], [-9.41, 7.4, 20.49], [-11.7, 7.07, 20.97], [-11.77, 0.82, 20.97], [-10.02, 2.35, 21.14], [-6.72, 8.59, 21.15], [-11.03, 4.87, 21.44], [-12.42, 11.14, 21.4], [-9.18, 9.79, 21.98], [-7.55, 3.54, 22.0], [-10.11, 12.36, 22.26], [-13.32, 6.09, 22.3], [-8.42, 7.59, 22.38], [-8.31, 1.39, 22.42], [-12.74, 1.18, 22.99], [-10.74, 7.36, 22.93], [-9.4, 11.06, 22.93], [-7.34, 4.78, 22.98], [-11.06, 5.24, 23.73], [-12.41, 11.52, 23.66], [-8.01, 11.68, 23.51], [-8.76, 5.41, 23.51], [-13.22, 4.39, 24.29], [-10.3, 10.71, 24.26], [-10.73, 3.11, 24.4], [-12.8, 9.41, 24.25], [-8.49, 8.21, 24.53], [-8.3, 1.9, 24.65], [-12.71, 2.1, 25.05], [-10.77, 8.49, 24.8], [-7.4, 8.9, 25.57], [-9.58, 2.61, 25.44], [-10.42, 6.39, 25.58], [-13.02, 12.45, 25.52], [-8.6, 12.2, 25.72], [-8.28, 5.89, 25.72], [-12.95, 7.38, 25.83], [-10.26, 1.31, 26.18], [-8.15, 10.11, 26.36], [-9.05, 3.86, 26.31], [-1.86, 10.62, 38.17], [-12.45, 12.11, 37.83], [-1.43, 0.14, 35.79], [-3.11, 9.95, 35.37], [-12.94, 11.86, 33.37], [-2.7, 11.96, 32.97], [-12.47, 1.38, 31.0], [-0.72, 11.14, 30.54], [-3.06, 11.74, 28.77], [-0.34, 0.88, 28.42], [-9.31, 12.01, 38.17], [-6.49, 1.01, 37.83], [-8.88, 1.53, 35.79], [-10.55, 11.34, 35.37], [-6.98, 0.76, 33.37], [-10.15, 0.86, 32.97], [-6.53, 2.77, 31.04], [-8.35, 12.36, 30.37], [-10.6, 0.82, 28.19], [-7.46, 1.82, 28.41], [-3.35, 0.91, 38.17], [-0.53, 2.4, 37.83], [-2.92, 2.92, 35.79], [-4.6, 0.24, 35.37], [-1.02, 2.14, 33.37], [-4.19, 2.24, 32.97], [-0.61, 4.1, 31.03], [-2.32, 1.54, 30.61], [-4.41, 1.96, 28.24], [-1.78, 3.56, 28.1], [-10.8, 2.3, 38.17], [-7.98, 3.79, 37.83], [-10.36, 4.31, 35.79], [-12.04, 1.63, 35.37], [-8.47, 3.53, 33.37], [-11.64, 3.63, 32.97], [-8.06, 5.5, 30.94], [-9.7, 2.72, 30.58], [-12.22, 3.56, 28.51], [-9.26, 4.38, 28.26], [-4.84, 3.68, 38.17], [-2.02, 5.18, 37.83], [-4.41, 5.69, 35.79], [-6.08, 3.01, 35.37], [-2.51, 4.92, 33.37], [-5.68, 5.02, 32.97], [-2.19, 7.01, 31.03], [-3.73, 4.29, 30.42], [-6.15, 4.57, 28.56], [-3.78, 6.36, 27.74], [-12.29, 5.07, 38.17], [-9.47, 6.56, 37.83], [-11.85, 7.08, 35.79], [-0.13, 4.4, 35.37], [-9.96, 6.31, 33.37], [-13.12, 6.4, 32.97], [-9.54, 8.3, 30.74], [-11.19, 5.65, 30.46], [-0.56, 6.13, 28.86], [-11.44, 6.76, 27.33], [-6.33, 6.46, 38.17], [-3.51, 7.95, 37.83], [-5.9, 8.47, 35.79], [-7.57, 5.79, 35.37], [-4.0, 7.69, 33.37], [-7.17, 7.79, 32.97], [-3.55, 9.73, 31.03], [-5.24, 7.01, 30.54], [-7.42, 7.38, 28.47], [-4.68, 9.21, 28.33], [-0.37, 7.85, 38.17], [-10.96, 9.34, 37.83], [-13.34, 9.86, 35.79], [-1.62, 7.18, 35.37], [-11.45, 9.08, 33.37], [-1.21, 9.18, 32.97], [-11.07, 11.09, 30.74], [-12.67, 8.42, 30.35], [-1.71, 8.99, 28.28], [-12.41, 10.46, 27.79], [-7.82, 9.23, 38.17], [-5.0, 10.73, 37.83], [-7.39, 11.24, 35.79], [-9.06, 8.56, 35.37], [-5.49, 10.47, 33.37], [-8.66, 10.57, 32.97], [-5.21, 0.02, 30.74], [-6.8, 9.75, 30.42], [-9.37, 9.93, 28.09], [-5.92, 11.84, 27.51]], "largest_force_eV_per_A": 0.037}, "notes_on_the_results": {"warnings": ["The joined cell has rearranged, moving an atom of Mg in Mg by 1.3 Å, and another search could end elsewhere."]}, "run_times": ["structure search with the learned potential PET-MAD and D3 (346 atoms): 1,117 s on 16 vCPUs (AMD EPYC).", "r²SCAN+rVV10 potentials and edges of a bulk crystal in our DFT code (32 atoms): 22 s on 16 vCPUs (Intel Xeon).", "HSE06 band edges of a bulk crystal in our DFT code (32 atoms): 7 s on 60 vCPUs (AMD EPYC).", "r²SCAN+rVV10 relaxation of a slab in our DFT code, 5 runs (90 to 346 atoms): 66 to 3,014 s each on 16 vCPUs (AMD EPYC).", "r²SCAN+rVV10 single point of a slab in our DFT code, 2 runs (346 atoms): 456 to 469 s each on 60 vCPUs (AMD EPYC, Intel Xeon).", "r²SCAN+rVV10 single point of a slab in our DFT code, 3 runs (90 to 256 atoms): 31 to 1,057 s each on 16 vCPUs (AMD EPYC, Intel Xeon)."]}